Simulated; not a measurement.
{"formula": "MnPd5Au2", "space_group": "Pbam", "property": "orbital make-up of the electronic states", "method": {"name": "r²SCAN, with Löwdin's projections of the states", "program": "our DFT code", "known_error": "In our tests on 61 crystals, our DFT code and VASP agreed within 0.05 eV on a centre and 1 point on a share nine times in ten, but another choice of orbitals often changes a share by 10 to 60% of itself, and typically moves a centre by 0.1 eV, or by 0.3 for an early metal's d and 0.7 for a metal's p."}, "notes": ["Our DFT code projects the states on free atoms' orbitals, made orthogonal by Löwdin's method, and our own script averages over energy, so counts and shares are approximate.", "A shell's centre is the mean energy of the middle 80% of its filled states, over all its element's atoms, and its marks are the means around their 10% and 90% points. Its count includes its share of the bonds, so a formally empty shell has one too.", "Energies are from the Fermi level, and states are counted down to −12 eV. A shell may have gaps between its marks, so its centre is a mean and needn't be a level. Weight in a distant band can pull a mark far out, and the centre too.", "Densities of states are of both spins, and are converged to about 5%, except beside narrow peaks and in dips. Those at the Fermi level are averaged over about 0.1 eV, so beside a steep edge they take in its tail.", "The rest of the states lies in shells that aren't named, such as most elements' outer s, or in no orbital, as between the atoms. Most metals' empty p shells aren't projected on, so their neighbours' counts and shares take in part of that weight.", "These states are calculated without spin–orbit coupling, which would split Au 5d.", "The remaining notes are on the crystal's structure and ground state.", "r²SCAN can give a metal moments that are too large, or that the real one lacks, and can choose the wrong order."], "values": {"filled_shells": {"Mn 3d": {"electrons_per_atom": 5.4, "centre_eV": -3.01, "lower_mark_eV": -4.9, "upper_mark_eV": -1.2}, "Pd 4d": {"electrons_per_atom": 9.4, "centre_eV": -2.29, "lower_mark_eV": -4.8, "upper_mark_eV": -0.6}, "Au 5d": {"electrons_per_atom": 9.7, "centre_eV": -4.25, "lower_mark_eV": -5.5, "upper_mark_eV": -1.5}}, "states_at_the_fermi_level_per_eV_per_atom": 0.54, "mean_states_per_eV_per_atom_in_ranges_from_the_fermi_level": {"−1.5 to 0 eV": 1.6, "−0.3 to 0 eV": 0.86, "0 to 0.3 eV": 0.38, "0 to 1.5 eV": 0.32}, "shares_at_the_fermi_level_percent": {"Pd 4d": 74, "Au 5d": 5, "Mn 3d": 3, "the rest": 19}, "states_at_the_fermi_level_per_eV_per_atom_of_its_element": {"Mn 3d": 0.11, "Pd 4d": 0.64, "Au 5d": 0.11}}, "structure": {"cell": {"a": 5.584, "b": 11.154, "c": 3.987}, "sites": [["Mn", "2a", 0, 0, 0], ["Pd", "2c", 0, 0.5, 0], ["Pd", "4g", 0.006, 0.2471, 0], ["Pd", "4h", 0.2421, 0.8778, 0.5], ["Au", "4h", 0.2443, 0.6257, 0.5]], "relaxed_in": "r²SCAN", "starting_structure": "a guess, made by putting other elements into another crystal's structure, and relaxing or resizing it with learned potentials"}, "ground_state": {"method": "r²SCAN", "program": "our DFT code", "energy_above_hull_meV_per_atom": 0, "magnetic_order": "antiferromagnetic"}, "notes_on_the_results": {"notes": ["Within 1.5 eV of the Fermi level the density of states, per eV and atom and averaged over about 0.1 eV, is highest (2.05) at −0.50 eV. Within 1.5 eV of the Fermi level it is lowest (0.26) at +0.35 eV."]}, "run_times": {"this_property": ["Our DFT code, r²SCAN single point with density of states (16 atoms, 252 k-points, 1,224-point k-mesh for the density of states, spin-polarised): 5.4 min on 16 vCPUs (Intel Xeon)."]}}